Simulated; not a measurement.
{"property": "how strain changes a point defect's energies", "host": "SiGe ordered as zinc blende", "formula": "SiGe", "defect": "B on a site of Ge paired with Sb on a site of Si", "symbol": "B_Ge–Sb_Si", "method": "Plane-wave PAW DFT, in a supercell of 256 sites with one k-point away from Γ, Gaussian smearing of 0.01 eV and no symmetry, at 0 K and without vibrations, dispersion or spin–orbit coupling. Each charge starts from its own lowest site, structure and spin, which a search of many sites, rebonded shapes and random moves had found in r²SCAN and HSE06, without strain and with an older build. HSE06 relaxed the atoms to 0.005 eV/Å without strain, and to 0.01 at each strain of the series. DD-r²SCAN and r²SCAN each moved the atoms again, without strain. Each method has its own lattice and elastic constants, and its cutoff's middle is 390 eV in HSE06, 450 eV in DD-r²SCAN and 450 eV in r²SCAN. DD-r²SCAN is a dielectric-dependent global hybrid on r²SCAN, whose 7.7% of exact exchange is the inverse of r²SCAN's optical permittivity. G₀W₀ gives only the slope of the host's gap, on r²SCAN's orbitals and lattice and among 6×6×6 k-points. Each relaxed cell was searched for lower electronic states. A strained one starts from the unstrained structure and magnetic order, so another form may come lower under strain. Dipoles come from the stress less the perfect supercell's, averaged over the defect's own symmetry.", "known_error": "Against measurements, and as a share of their mean size, HSE06 missed the volumes of 12 dopants in Si, Ge, GaAs and diamond by 20% on average, the pressure shifts of 16 levels in Si, Ge, GaAs and InP by 19%, and the traceless dipoles of 6 defects in Si and diamond by 26%, with every clear sign right. Most of those levels' shifts are largely the band's own. No other host was checked, and so no oxide or nitride.", "definitions": "Strain and stress are positive in tension. The conventional cell's a lies along x and its b in the plane of x and y, and tensors are listed as xx, yy, zz, yz, xz and xy. The elastic dipole is minus the formation energy's slope in the strain, with the atoms' chemical potentials fixed. The relaxation volume is that energy's slope in the pressure, where 1 Å³ is 6.24 meV/GPa. It's the crystal's change of volume at a fixed number of sites. An atom's listed neighbours are only its nearest, and may leave out bonds that are over about a tenth longer. Under biaxial strain the crystal is a film on the named plane with a free face, and under uniaxial stress a bar along the named direction with free sides, both by linear elasticity. Slopes are for the printed orientation under each equivalent plane or direction. The series takes at each sign the one that lowers the energy most, as if the defect could turn.", "notes": [], "host_crystal": {"space_group": "F-43m", "a_b_c_Å": {"HSE06": [5.551, 5.551, 5.551], "DD-r²SCAN": [5.539, 5.539, 5.539], "r²SCAN": [5.547, 5.547, 5.547]}, "volume_per_atom_Å3": {"HSE06": 21.38, "DD-r²SCAN": 21.24, "r²SCAN": 21.33}, "bulk_modulus_GPa": {"HSE06": 85, "DD-r²SCAN": 87, "r²SCAN": 84}, "elastic_constants_in_HSE06_GPa": {"C11": 150, "C12": 53, "C44": 76}, "band_gap_eV": {"HSE06": 1.1, "DD-r²SCAN": 1.08, "r²SCAN": 0.77}, "gap_under_pressure_meV_per_GPa": {"HSE06": -17.6, "DD-r²SCAN": -16.5, "r²SCAN": -17.5, "G₀W₀": -11.4}}, "states": [{"charge": 0, "net_spin_μB": 0, "structure_in_HSE06": {"point_group_within_0.04_Å": "3m", "in_words": "One B has 3 Si at 2.08 Å and 1 Sb at 2.31 Å, and lies 0.18 Å from a site of Ge, which in the perfect crystal has 4 neighbours at a mean 2.40 Å. One Sb has 1 B at 2.31 Å and 3 Ge at 2.63 Å, and lies 0.27 Å from a site of Si, which in the perfect crystal has 4 neighbours at a mean 2.40 Å.", "nearest_atoms_Å": ["B 0.67 0.67 0.67", "Sb -0.67 -0.67 -0.67", "Si 1.82 1.82 -0.63", "Si 1.82 -0.63 1.82", "Si -0.63 1.82 1.82", "Ge -2.28 -2.28 0.66", "Ge 0.66 -2.28 -2.28", "Ge -2.28 0.66 -2.28"]}, "Bader_charges_and_volumes_in_HSE06": "B -1.32 e and 17.0 Å³; Sb +0.06 e and 28.7 Å³; the perfect host's Ge -0.29 e and 23.2 Å³; the perfect host's Si +0.29 e and 19.6 Å³", "elastic_dipole_eV": {"HSE06": [-4.7, -4.7, -4.7, 0.6, 0.6, 0.6], "DD-r²SCAN": [-4.4, -4.4, -4.4, 0.6, 0.6, 0.6], "r²SCAN": [-4.2, -4.2, -4.2, 0.6, 0.6, 0.6]}, "relaxation_volume_Å3": {"HSE06": -8.9, "DD-r²SCAN": -8.0, "r²SCAN": -8.0}, "slopes_of_the_formation_energy": {"meV_per_%_of_biaxial_strain": {"(0 0 1), (0 1 0), (1 0 0)": {"HSE06": 61, "DD-r²SCAN": 56, "r²SCAN": 55}}, "meV_per_%_of_strain_under_uniaxial_stress": {"[1 1 0], [0 1 1], [1 0 1]": {"HSE06": 23, "DD-r²SCAN": 21, "r²SCAN": 20}, "[1 -1 0], [1 0 -1], [0 1 -1]": {"HSE06": 35, "DD-r²SCAN": 33, "r²SCAN": 33}}}}], "agreement_of_the_methods": "Each of the defect's volumes and slopes has 3 methods. Of the 4 that aren't close to zero, they agree on every sign, and their range is a median 10% of the largest size.", "series_in_HSE06": {"hydrostatic_pressure": {"volume_change_%": [-1.5, 0.0, 1.5], "pressure_GPa": [1.32, 0.0, -1.23], "band_gap_eV": [1.074, 1.096, 1.118], "charge_0": {"change_in_formation_energy_meV": [-72, 0, 69], "mean_distance_from_B_to_its_3_nearest_Si_Å": [2.067, 2.079, 2.09], "mean_distance_from_Sb_to_its_1_nearest_B_Å": [2.301, 2.314, 2.329]}}, "biaxial_strain_on_(0 0 1)_unless_another_is_named": {"strain_%": [-2.0, -1.0, 0.0, 1.0, 2.0], "stress_GPa": [-3.53, -1.71, 0.0, 1.6, 3.09], "volume_change_per_unit_strain": 1.29, "band_gap_eV": [0.855, 0.977, 1.096, 0.923, 0.755], "charge_0": {"change_in_formation_energy_meV": [-127, -62, 0, 60, 116], "mean_distance_from_B_to_its_3_nearest_Si_Å": [2.059, 2.069, 2.079, 2.088, 2.098], "mean_distance_from_Sb_to_its_1_nearest_B_Å": [2.291, 2.303, 2.314, 2.327, 2.339]}}, "uniaxial_stress_along_[1 1 0]_unless_another_is_named": {"strain_%": [-1.0, 0.0, 1.0], "stress_GPa": [-1.62, 0.0, 1.55], "volume_change_per_unit_strain": 0.62, "band_gap_eV": [0.991, 1.096, 1.006], "charge_0": {"direction": ["[1 -1 0]", null, "[1 1 0]"], "change_in_formation_energy_meV": [-36, 0, 23], "mean_distance_from_B_to_its_3_nearest_Si_Å": [2.072, 2.079, 2.082], "mean_distance_from_Sb_to_its_1_nearest_B_Å": [2.313, 2.314, 2.326]}}}, "run_times": ["HSE06 relaxation and search for lower states of the perfect supercell, in the DFT code (256 atoms): 55 s on one H200.", "HSE06 relaxation and search for lower states, in the DFT code (256 atoms): 74 s on one H100.", "HSE06 relaxations and searches for lower states under strain of the perfect supercell, in the DFT code, 4 runs (256 atoms): 92 to 180 s each on one H200.", "HSE06 relaxations and searches for lower states under strain, in the DFT code (256 atoms): 449 s on one H100.", "DD-r²SCAN relaxation and search for lower states of the perfect supercell, in the DFT code (256 atoms): 74 s on one H200.", "DD-r²SCAN relaxation and search for lower states, in the DFT code (256 atoms): 83 s on one H100.", "r²SCAN relaxation and search for lower states of the perfect supercell, in the DFT code (256 atoms): 131 s on 32 vCPUs (AMD EPYC).", "r²SCAN relaxation and search for lower states, in the DFT code (256 atoms): 192 s on 32 vCPUs (Intel Xeon)."]}